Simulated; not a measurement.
{"series": "Local modes of N_Si–S_Si in silicon, by charge", "what_changes": "the charge", "about": "These values are gathered from the members' own records, and the series may have further members that aren't given here. A pair of members is compared in the methods that have both. The methods disagree on it if two put it in opposite orders, each by more than any stated margin, and it's otherwise too close to tell if one is within that margin. Signs are counted likewise. A percentage is null where the mean size is within the margin. Agreement between methods doesn't show that they're right.", "quantities": [{"quantity": "the harmonic wavenumber of the highest local vibrational mode of the defect's light atoms and their neighbours, in cm⁻¹", "methods_and_checks": ["Plane-wave PAW DFT in VASP, by finite displacements, in cells of 64 to 224 sites. Each method relaxes the defect itself, on one fixed lattice. A mode counts as local only outside the host's phonon bands, so a defect with none may still vibrate faster than one whose mode lies in a gap between them. Another method's value is for the mode that is highest in r²SCAN, though it may not be that method's own highest. It's r²SCAN's value times their ratio, which may be from a smaller cell or fewer k-points. A small v is a vacancy. For modes of heavier atoms, r²SCAN passed a check against 45 measured lines in semiconductors, with none in an oxide. It found no mode for one. Its harmonic values of the rest were 2.0% off on average and 9% at worst, and its changes between defects in one host were 8% off, with the right sign in 269 of the 270 that were over 3%. HSE06 was about 2% off, and PBEsol and RPBE 3 to 4% too low."], "members": [{"member": "0", "note": "In r²SCAN it lies 30% above the host's phonon bands. The light atom with the largest share is N (78%), which is nearest to Si at 1.83 Å and Si at 1.83 Å.", "r²SCAN": 673.0, "HSE06": 692.0, "PBEsol": 677.0, "RPBE": 660.0}, {"member": "+1", "note": "In r²SCAN it lies 30% above the host's phonon bands. The light atom with the largest share is N (79%), which is nearest to Si at 1.83 Å and Si at 1.83 Å.", "r²SCAN": 677.0, "HSE06": 692.0, "PBEsol": 679.0, "RPBE": 657.0}], "agreement": {"margin": 10.0, "all methods": {"on_each_member's_sign": {"agree": 2, "disagree": 0}, "on_each_pair's_order": {"agree": 0, "disagree": 0, "too_close_to_tell": 1}}, "HSE06 against r²SCAN": {"on_each_member's_sign": {"agree": 2, "disagree": 0}, "on_each_pair's_order": {"agree": 0, "disagree": 0, "too_close_to_tell": 1}, "mean_difference": 17.0, "mean_absolute_difference_as_percent_of_the_mean_size": 2.5, "mean_absolute_difference_in_changes_between_members_as_percent_of_their_mean_size": null}, "PBEsol against r²SCAN": {"on_each_member's_sign": {"agree": 2, "disagree": 0}, "on_each_pair's_order": {"agree": 0, "disagree": 0, "too_close_to_tell": 1}, "mean_difference": 3.0, "mean_absolute_difference_as_percent_of_the_mean_size": 0.4, "mean_absolute_difference_in_changes_between_members_as_percent_of_their_mean_size": null}, "RPBE against r²SCAN": {"on_each_member's_sign": {"agree": 2, "disagree": 0}, "on_each_pair's_order": {"agree": 0, "disagree": 0, "too_close_to_tell": 1}, "mean_difference": -16.5, "mean_absolute_difference_as_percent_of_the_mean_size": 2.4, "mean_absolute_difference_in_changes_between_members_as_percent_of_their_mean_size": null}}}]}